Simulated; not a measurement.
{"material": "P-3m1 SrMg₂Bi₂(10-11) on P6₃/mmc BN(0001)", "family": "junctions of semiconductors and insulators", "design": {"substrate": "BN", "film": "SrMg2Bi2", "fit": 1}, "method": "One abrupt interface between two stoichiometric slabs in vacuum, at 0 K, with the film strained to the substrate. Indices are on the axes of each space group's standard setting. Each crystal was relaxed beforehand in r²SCAN+rVV10 in VASP. The learned potential PET-MAD ranked its faces and endings, and with D3 chose the arrangement, and but for magnetic metals and some other magnets set the film's thinning and inner displacements and each slab's far face, which DFT holds as they are. r²SCAN+rVV10 in our DFT code (PAW, 480 eV, dipole correction) relaxed up to 6 Å on each side of the interface, and the same atoms of each slab alone, for up to three pairs of endings. The values are those of the pair with the highest work of separation less the cost of its two cuts, which is the potential's less what the bare slabs gain in DFT. Band edges are those of the unstrained bulk crystals in HSE06, plus any spin–orbit shift, lined up by the atoms' potentials in each slab's middle, and followed to the interface along any field there. The spin–orbit shifts of SrMg₂Bi₂ are HSE06's own, on that build. They're how far the whole zone's edges move, against the mean potential, when the coupling is turned on.", "check_against_measurements": {"summary": "The valence offsets were compared with published measurements on 103 pairs, whatever face was measured, and the conduction offsets on 40, many of them derived from measured gaps. They were 0.91 and 0.93 eV off (root mean square). Half of the valence offsets were within 0.38 eV, but 19 missed by over 1 eV, and the worst by 3.9 eV. Sorted afterwards, those with a face that is said to be made neutral by a partly filled plane, or with a warning of a field, did no better than predicting no change, and those with a gap of over 6 eV were about 1.2 eV off. The work and the dipole are unchecked. About a fifth of the library was added after this comparison: most of its magnets, ordered alloys and semimetals, every crystal of over 24 atoms, and those with Pr, Nd or a noble gas.", "properties": {"valence offset": {"bar": "missed, with a mean error in a change of 0.92 eV, against a bar of 0.35 and 1.76 for predicting no change", "least_change_taken_as_resolved": "0.95 eV"}, "conduction offset": {"bar": "missed, with a mean error in a change of 0.70 eV, against a bar of 0.35 and 1.42 for predicting no change", "least_change_taken_as_resolved": "0.95 eV"}}}, "warnings": ["Nothing tests how far the two crystals would react in time, or whether this interface could be grown. Other faces, endings or oxygen contents can give very different values."], "caution": "Some of these results are doubtful; see the notes after them.", "substrate": {"formula": "BN", "space_group": "P6_3/mmc", "lattice_lengths_A": [2.502, 2.502, 6.471], "face": "(0001)", "cells_in_the_ending": 1, "outer_planes_before_relaxing": "BN, BN at 3.2 Å", "on_the_relaxed_bare_face": "each element's outermost atom lies at a depth of 0.0 Å for N and 0.0 Å for B", "hse06_gap_eV": 5.5, "r2scan_rvv10_gap_without_spin_orbit_coupling_eV": 4.72, "spin_orbit_coupling_included": false, "bare_ionisation_energy_eV": 6.63, "bare_electron_affinity_eV": 1.13}, "film": {"formula": "SrMg2Bi2", "space_group": "P-3m1", "lattice_lengths_A": [4.796, 4.796, 7.939], "face": "(10-11)", "cells_in_the_ending": 1, "outer_planes_before_relaxing": "Mg, SrBi at 0.9 Å, Bi at 1.4 Å, Mg at 2.1 Å", "on_the_relaxed_bare_face": "each element's outermost atom lies at a depth of 0.0 Å for Mg, 0.2 Å for Bi and 0.7 Å for Sr", "note": "The lattice lengths are the unstrained crystal's, and the bare levels the strained film's.", "hse06_gap_eV": 0.48, "r2scan_rvv10_gap_without_spin_orbit_coupling_eV": 1.14, "spin_orbit_coupling_included": true, "bare_ionisation_energy_eV": 3.35, "bare_electron_affinity_eV": 2.87}, "fit": "1 cell of SrMg₂Bi₂(10-11) on 8 of BN(0001), with [1-210] along [11-20], in 43.4 Å² and 126 atoms; the film is strained by +4.3% and −3.2% in the plane and −0.1% along its normal", "values": {"valence_offset_eV": 3.67, "conduction_offset_eV": -1.35, "work_of_separation_J_per_m2": 0.28, "shortest_distance_across_A": 3.37, "interface_dipole_eV": 0.39, "alignment": "straddling (type I), with the lower conduction edge in SrMg₂Bi₂ and the higher valence edge in SrMg₂Bi₂"}, "standard_errors": {}, "definitions": {"valence_offset_eV": "The film's valence edge less the substrate's.", "conduction_offset_eV": "The film's conduction edge less the substrate's.", "work_of_separation_J_per_m2": "The energy to part the interface into two relaxed slabs, with the film still strained.", "shortest_distance_across_A": "The shortest distance between an atom of the substrate and one of the film.", "interface_dipole_eV": "How far joining raises the film's levels against the substrate's, from where a common vacuum level puts them."}, "search": ["the learned potential PET-MAD, with D3's dispersion, relaxed 32 placings, and has a work of separation of 0.25 J/m² for this one", "BN ends, before relaxing and in one cell of its face, in BN, BN at 3.2 Å", "SrMg₂Bi₂ ends, before relaxing and in one cell of its face, in Mg, SrBi at 0.9 Å, Bi at 1.4 Å, Mg at 2.1 Å"], "other_endings": [], "bonding": "shortest distance across 3.37 Å (Mg–B, the film's atom first); contacts within 1.17 times their covalent radii and 0.7 Å of both atoms' shortest: none", "structure": {"cell_A": [[-5.005, 0.0, 0.0], [2.502, -8.668, 0.0], [0.0, 0.0, 53.76]], "symbols": "B N B N B N B N B N B N B N B N B N B N B N B N B N B N B N B N B N B N B N B N B N B N B N B N B N B N B N B N B N B N B N B N B N B N B N B N B N B N B N B N B N B N B N B N B N B N B N B N Mg Bi Sr Bi Mg Mg Bi Sr Bi Mg Mg Bi Sr Bi Mg Mg Bi Sr Bi Mg Mg Bi Sr Bi Mg Mg Bi Sr Bi Mg", "substrate_atoms": 96, "positions_from_the_learned_potential_A": [[-1.23, -5.06, 7.11], [0.02, -5.78, 7.11], [-0.01, -5.79, 10.44], [-1.26, -5.07, 10.44], [-1.25, -5.06, 13.81], [-0.0, -5.78, 13.81], [-0.0, -5.78, 17.04], [-1.25, -5.06, 17.04], [-1.23, -5.05, 20.4], [0.02, -5.77, 20.4], [0.02, -5.78, 23.71], [-1.23, -5.06, 23.71], [-2.49, -2.89, 7.11], [-1.23, -3.61, 7.11], [-1.26, -3.62, 10.44], [-2.51, -2.9, 10.44], [-2.5, -2.89, 13.81], [-1.25, -3.61, 13.81], [-1.25, -3.61, 17.04], [-2.5, -2.89, 17.04], [-2.49, -2.88, 20.39], [-1.23, -3.61, 20.39], [-1.23, -3.61, 23.69], [-2.48, -2.89, 23.72], [-3.74, -0.72, 7.11], [-2.49, -1.44, 7.11], [-2.51, -1.45, 10.44], [-3.76, -0.73, 10.44], [-3.75, -0.72, 13.81], [-2.5, -1.44, 13.81], [-2.5, -1.44, 17.04], [-3.75, -0.72, 17.04], [-3.74, -0.72, 20.39], [-2.49, -1.44, 20.39], [-2.48, -1.44, 23.7], [-3.73, -0.72, 23.72], [1.27, -5.06, 7.11], [-2.49, -5.78, 7.11], [-2.51, -5.79, 10.44], [1.24, -5.07, 10.44], [1.25, -5.06, 13.81], [-2.5, -5.78, 13.81], [-2.5, -5.78, 17.04], [1.25, -5.06, 17.04], [1.27, -5.05, 20.4], [-2.49, -5.77, 20.4], [-2.48, -5.78, 23.71], [1.27, -5.06, 23.71], [0.02, -2.89, 7.11], [-3.74, -3.61, 7.11], [-3.76, -3.62, 10.44], [-0.01, -2.9, 10.44], [-0.0, -2.89, 13.81], [-3.75, -3.61, 13.81], [-3.75, -3.61, 17.04], [-0.0, -2.89, 17.04], [0.02, -2.88, 20.39], [-3.74, -3.61, 20.39], [-3.74, -3.61, 23.69], [0.02, -2.89, 23.66], [-1.23, -0.72, 7.11], [0.02, -1.44, 7.11], [-0.01, -1.45, 10.44], [-1.26, -0.73, 10.44], [-1.25, -0.72, 13.81], [-0.0, -1.44, 13.81], [-0.0, -1.44, 17.04], [-1.25, -0.72, 17.04], [-1.23, -0.72, 20.39], [0.02, -1.44, 20.39], [0.02, -1.44, 23.69], [-1.23, -0.72, 23.71], [0.02, -7.22, 7.11], [1.27, -7.95, 7.11], [1.24, -7.96, 10.44], [-0.01, -7.23, 10.44], [-0.0, -7.22, 13.81], [1.25, -7.95, 13.81], [1.25, -7.95, 17.04], [-0.0, -7.22, 17.04], [0.02, -7.22, 20.4], [1.27, -7.94, 20.4], [1.27, -7.94, 23.73], [0.02, -7.22, 23.71], [-2.49, -7.22, 7.11], [-1.23, -7.95, 7.11], [-1.26, -7.96, 10.44], [-2.51, -7.23, 10.44], [-2.5, -7.22, 13.81], [-1.25, -7.95, 13.81], [-1.25, -7.95, 17.04], [-2.5, -7.22, 17.04], [-2.49, -7.22, 20.4], [-1.23, -7.94, 20.4], [-1.23, -7.94, 23.73], [-2.48, -7.22, 23.74], [0.01, -1.22, 46.65], [0.01, -8.47, 46.41], [-2.49, -6.13, 45.97], [0.01, -3.87, 45.76], [-2.49, -2.48, 44.93], [0.02, -8.13, 43.47], [-2.48, -6.7, 42.65], [0.02, -4.35, 42.34], [-2.48, -2.01, 42.03], [0.02, -0.6, 41.26], [-2.48, -6.25, 39.73], [0.02, -4.83, 38.96], [-2.48, -2.49, 38.66], [0.02, -0.15, 38.35], [0.02, -7.4, 37.58], [0.02, -4.39, 36.06], [-2.48, -2.97, 35.29], [0.02, -0.63, 34.98], [0.02, -6.96, 34.68], [-2.48, -5.54, 33.91], [-2.48, -2.52, 32.38], [0.02, -1.1, 31.61], [0.02, -7.46, 31.25], [-2.48, -5.11, 30.99], [0.02, -3.68, 30.22], [0.03, -0.64, 28.72], [0.02, -7.93, 27.82], [-2.48, -5.67, 27.63], [0.02, -3.34, 27.31], [-2.48, -1.94, 27.09]], "relaxed_positions_A": [[-1.23, -5.06, 7.11], [0.02, -5.78, 7.11], [-0.01, -5.79, 10.44], [-1.26, -5.07, 10.44], [-1.25, -5.06, 13.81], [0.0, -5.78, 13.81], [0.0, -5.78, 17.04], [-1.25, -5.06, 17.04], [-1.23, -5.05, 20.38], [0.02, -5.77, 20.38], [0.02, -5.78, 23.7], [-1.23, -5.06, 23.7], [-2.49, -2.89, 7.11], [-1.23, -3.61, 7.11], [-1.26, -3.62, 10.44], [-2.51, -2.9, 10.44], [-2.5, -2.89, 13.81], [-1.25, -3.61, 13.81], [-1.25, -3.61, 17.04], [-2.5, -2.89, 17.04], [-2.49, -2.88, 20.37], [-1.24, -3.61, 20.37], [-1.23, -3.61, 23.68], [-2.48, -2.89, 23.7], [-3.74, -0.72, 7.11], [-2.49, -1.44, 7.11], [-2.51, -1.45, 10.44], [-3.76, -0.73, 10.44], [-3.75, -0.72, 13.81], [-2.5, -1.44, 13.81], [-2.5, -1.44, 17.04], [-3.75, -0.72, 17.04], [-3.74, -0.72, 20.38], [-2.49, -1.44, 20.37], [-2.48, -1.44, 23.68], [-3.73, -0.72, 23.69], [1.27, -5.06, 7.11], [-2.49, -5.78, 7.11], [-2.51, -5.79, 10.44], [1.24, -5.07, 10.44], [1.25, -5.06, 13.81], [-2.5, -5.78, 13.81], [-2.5, -5.78, 17.04], [1.25, -5.06, 17.04], [1.27, -5.05, 20.38], [-2.49, -5.77, 20.38], [-2.48, -5.78, 23.7], [1.27, -5.06, 23.7], [0.02, -2.89, 7.11], [-3.74, -3.61, 7.11], [-3.76, -3.62, 10.44], [-0.01, -2.9, 10.44], [0.0, -2.89, 13.81], [-3.75, -3.61, 13.81], [-3.75, -3.61, 17.04], [0.0, -2.89, 17.04], [0.02, -2.88, 20.37], [-3.74, -3.61, 20.37], [-3.74, -3.61, 23.68], [0.02, -2.89, 23.63], [-1.23, -0.72, 7.11], [0.02, -1.44, 7.11], [-0.01, -1.45, 10.44], [-1.26, -0.73, 10.44], [-1.25, -0.72, 13.81], [0.0, -1.44, 13.81], [0.0, -1.44, 17.04], [-1.25, -0.72, 17.04], [-1.23, -0.72, 20.38], [0.02, -1.44, 20.37], [0.02, -1.45, 23.67], [-1.23, -0.72, 23.69], [0.02, -7.22, 7.11], [1.27, -7.95, 7.11], [1.24, -7.96, 10.44], [-0.01, -7.23, 10.44], [0.0, -7.22, 13.81], [1.25, -7.95, 13.81], [1.25, -7.95, 17.04], [0.0, -7.22, 17.04], [0.02, -7.22, 20.38], [1.27, -7.94, 20.38], [1.27, -7.95, 23.71], [0.02, -7.22, 23.69], [-2.49, -7.22, 7.11], [-1.23, -7.95, 7.11], [-1.26, -7.96, 10.44], [-2.51, -7.23, 10.44], [-2.5, -7.22, 13.81], [-1.25, -7.95, 13.81], [-1.25, -7.95, 17.04], [-2.5, -7.22, 17.04], [-2.49, -7.22, 20.38], [-1.24, -7.94, 20.38], [-1.23, -7.95, 23.71], [-2.48, -7.22, 23.73], [0.02, -1.23, 46.63], [0.02, -8.48, 46.4], [-2.48, -6.14, 45.96], [0.02, -3.88, 45.75], [-2.48, -2.48, 44.92], [0.03, -8.14, 43.45], [-2.48, -6.7, 42.63], [0.03, -4.36, 42.32], [-2.48, -2.02, 42.02], [0.03, -0.6, 41.25], [-2.48, -6.26, 39.72], [0.03, -4.84, 38.95], [-2.48, -2.5, 38.64], [0.03, -0.16, 38.34], [0.03, -7.41, 37.57], [0.03, -4.39, 36.04], [-2.48, -2.97, 35.27], [0.03, -0.63, 34.97], [0.03, -6.96, 34.66], [-2.48, -5.55, 33.89], [-2.48, -2.53, 32.36], [0.03, -1.11, 31.6], [0.02, -7.47, 31.26], [-2.48, -5.12, 30.98], [0.02, -3.69, 30.22], [0.02, -0.63, 28.71], [0.03, -7.91, 27.79], [-2.48, -5.65, 27.66], [0.02, -3.34, 27.29], [-2.48, -1.92, 27.02]], "largest_force_eV_per_A": 0.037}, "notes_on_the_results": {"warnings": ["The comparison with measurements had no search of the whole zone, and took every spin–orbit shift from r²SCAN, so it doesn't test how the edges of SrMg₂Bi₂ are found here."]}, "run_times": ["structure search with the learned potential PET-MAD and D3 (126 atoms): 628 s on 16 vCPUs (AMD EPYC).", "r²SCAN+rVV10 potentials and edges of a bulk crystal in our DFT code, 2 runs (4 to 5 atoms): 3 to 5 s each on 16 vCPUs (AMD EPYC).", "HSE06 band edges of a bulk crystal in our DFT code, 2 runs (4 to 5 atoms): 4 to 10 s each on 16 vCPUs (AMD EPYC).", "r²SCAN+rVV10 relaxation of a slab in our DFT code, 3 runs (30 to 126 atoms): 48 to 155 s each on 16 vCPUs (AMD EPYC).", "r²SCAN+rVV10 single point of a slab in our DFT code, 3 runs (30 to 126 atoms): 48 to 289 s each on 16 vCPUs (AMD EPYC, Intel Xeon).", "HSE06 band edges of BN, at listed points and over the zone, in our DFT code (4 atoms): 6 s on 16 vCPUs (AMD EPYC).", "HSE06 band edges of SrMg₂Bi₂, at listed points and over the zone, in our DFT code (5 atoms): 22 s on 16 vCPUs (Intel Xeon).", "HSE06 band edges of SrMg₂Bi₂ over the zone, without and with spin–orbit coupling, each started from r²SCAN, in our DFT code (5 atoms): 219 s on 16 vCPUs (Intel Xeon)."]}